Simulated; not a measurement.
{"material": "F-43m CdS(111)A on P6₃/mmc InSe(0001)", "family": "junctions of semiconductors and insulators", "design": {"substrate": "InSe", "film": "CdS F-43m", "fit": 1}, "method": "One abrupt interface between two stoichiometric slabs in vacuum, at 0 K, with the film strained to the substrate. Indices are on the axes of each space group's standard setting. Each crystal was relaxed beforehand in r²SCAN+rVV10 in VASP. The learned potential PET-MAD ranked its faces and endings, and with D3 chose the arrangement, and but for magnetic metals and some other magnets set the film's thinning and inner displacements and each slab's far face, which DFT holds as they are. r²SCAN+rVV10 in our DFT code (PAW, 480 eV, dipole correction) relaxed up to 6 Å on each side of the interface, and the same atoms of each slab alone, for up to three pairs of endings. The values are those of the pair with the highest work of separation less the cost of its two cuts, which is the potential's less what the bare slabs gain in DFT. Band edges are those of the unstrained bulk crystals in HSE06, plus any spin–orbit shift from r²SCAN in VASP, lined up by the atoms' potentials in each slab's middle, and followed to the interface along any field there.", "check_against_measurements": {"summary": "The valence offsets were compared with published measurements on 103 pairs, whatever face was measured, and the conduction offsets on 40, many of them derived from measured gaps. They were 0.91 and 0.93 eV off (root mean square). Half of the valence offsets were within 0.38 eV, but 19 missed by over 1 eV, and the worst by 3.9 eV. Sorted afterwards, those with a face that is said to be made neutral by a partly filled plane, or with a warning of a field, did no better than predicting no change, and those with a gap of over 6 eV were about 1.2 eV off. The work and the dipole are unchecked. About a fifth of the library was added after this comparison: most of its magnets, ordered alloys and semimetals, every crystal of over 24 atoms, and those with Pr, Nd or a noble gas.", "properties": {"valence offset": {"bar": "missed, with a mean error in a change of 0.92 eV, against a bar of 0.35 and 1.76 for predicting no change", "least_change_taken_as_resolved": "0.95 eV"}, "conduction offset": {"bar": "missed, with a mean error in a change of 0.70 eV, against a bar of 0.35 and 1.42 for predicting no change", "least_change_taken_as_resolved": "0.95 eV"}}}, "known_limit": "Our DFT code often warns that a k-mesh, which is shifted off Γ, lacks the crystal's symmetry. For 107 bulk crystals with that warning, the HSE06 gaps were within 0.1 eV of VASP's. Its effect on the slabs is untested.", "warnings": ["Nothing tests how far the two crystals would react in time, or whether this interface could be grown. Other faces, endings or oxygen contents can give very different values."], "caution": "Some of these results are doubtful; see the notes after them.", "substrate": {"formula": "InSe", "space_group": "P6_3/mmc", "lattice_lengths_A": [4.026, 4.026, 16.911], "face": "(0001)", "cells_in_the_ending": 1, "outer_planes_before_relaxing": "Se, In at 1.3 Å", "on_the_relaxed_bare_face": "each element's outermost atom lies at a depth of 0.0 Å for Se and 1.3 Å for In", "hse06_gap_eV": 1.12, "r2scan_rvv10_gap_without_spin_orbit_coupling_eV": 0.81, "spin_orbit_coupling_included": true, "bare_ionisation_energy_eV": 5.69, "bare_electron_affinity_eV": 4.57}, "film": {"formula": "CdS", "space_group": "F-43m", "lattice_lengths_A": [5.862, 5.862, 5.862], "face": "(111)A", "cells_in_the_ending": 4, "outer_planes_before_relaxing": "Cd₃, S₄ at 0.8 Å", "on_the_relaxed_bare_face": "each element's outermost atom lies at a depth of 0.0 Å for Cd and 0.1 Å for S", "note": "The lattice lengths are the unstrained crystal's, and the bare levels the strained film's.", "hse06_gap_eV": 2.11, "r2scan_rvv10_gap_without_spin_orbit_coupling_eV": 1.5, "spin_orbit_coupling_included": true, "bare_ionisation_energy_eV": 5.8, "bare_electron_affinity_eV": 3.69}, "fit": "4 cells of CdS(111)A on 4 of InSe(0001), with [1-10] along [11-20], in 56.1 Å² and 104 atoms; the film is strained by −2.9% and −2.9% in the plane and +2.7% along its normal", "values": {"valence_offset_eV": 0.31, "conduction_offset_eV": 1.3, "work_of_separation_J_per_m2": 0.37, "shortest_distance_across_A": 3.06, "interface_dipole_eV": 0.42, "alignment": "staggered (type II), with the lower conduction edge in InSe and the higher valence edge in CdS"}, "standard_errors": {"valence_offset_eV": 0.2, "conduction_offset_eV": 0.2, "interface_dipole_eV": 0.2}, "definitions": {"valence_offset_eV": "The film's valence edge less the substrate's.", "conduction_offset_eV": "The film's conduction edge less the substrate's.", "work_of_separation_J_per_m2": "The energy to part the interface into two relaxed slabs, with the film still strained.", "shortest_distance_across_A": "The shortest distance between an atom of the substrate and one of the film.", "interface_dipole_eV": "How far joining raises the film's levels against the substrate's, from where a common vacuum level puts them.", "standard_errors": "Rough allowances for tied endings, a field in a slab, charge in r²SCAN's bands or a semimetal's gap on the k-mesh. They aren't statistical, and leave out the method's own error."}, "search": ["the learned potential PET-MAD, with D3's dispersion, relaxed 32 placings of 2 pairs of endings, and has a work of separation of 0.44 J/m² for this one", "InSe ends, before relaxing and in one cell of its face, in Se, In at 1.3 Å", "CdS(111)A is made neutral by a partly filled outer plane, and ends, before relaxing and in 4 cells of its face, in Cd₃, S₄ at 0.8 Å"], "other_endings": ["in the same DFT with CdS ending in S, Cd₄ at 2.5 Å, which ranks 0.26 J/m² behind: valence offset −0.75 eV, conduction offset +0.24 eV, dipole +0.14 eV and work of separation 0.21 J/m², with a bare ionisation energy of 6.59 eV for CdS and S–Se nearest across (its joined cell's furthest atom, of S, moved 2.47 Å; less sure, for a field in a slab, a rearranged joined cell and a rearranged bare slab)"], "bonding": "shortest distance across 3.06 Å (Cd–Se, the film's atom first); contacts within 1.17 times their covalent radii and 0.7 Å of both atoms' shortest: Cd–Se 5.3 per nm² at 3.06 Å", "structure": {"cell_A": [[8.051, 0.0, 0.0], [-4.026, 6.973, 0.0], [0.0, 0.0, 60.48]], "symbols": "Se In In Se Se In In Se Se In In Se Se In In Se Se In In Se Se In In Se Se In In Se Se In In Se Se In In Se Se In In Se Se In In Se Se In In Se Cd S S S S Cd Cd Cd Cd S S S S Cd Cd Cd Cd S S S S Cd Cd Cd Cd S S S S Cd Cd Cd Cd S S S S Cd Cd Cd Cd S S S S Cd Cd Cd Cd S S S S Cd Cd Cd", "substrate_atoms": 48, "positions_from_the_learned_potential_A": [[0.01, 2.33, 6.54], [2.02, 1.17, 7.81], [2.01, 1.16, 10.6], [0.0, 2.32, 11.87], [2.01, 1.16, 15.0], [0.0, 2.32, 16.27], [0.0, 2.32, 19.06], [2.01, 1.16, 20.33], [0.0, 2.32, 23.46], [2.01, 1.17, 24.72], [1.96, 1.18, 27.51], [-0.0, 2.32, 28.87], [-2.01, 5.82, 6.54], [0.01, 4.66, 7.81], [0.0, 4.65, 10.6], [-2.01, 5.81, 11.87], [0.0, 4.65, 15.0], [-2.01, 5.81, 16.27], [-2.01, 5.81, 19.06], [0.0, 4.65, 20.33], [-2.01, 5.81, 23.46], [-0.0, 4.64, 24.72], [-0.0, 4.58, 27.51], [-2.01, 5.81, 28.75], [4.03, 2.33, 6.54], [6.04, 1.17, 7.81], [6.04, 1.16, 10.6], [4.03, 2.32, 11.87], [6.04, 1.16, 15.0], [4.03, 2.32, 16.27], [4.03, 2.32, 19.06], [6.04, 1.16, 20.33], [4.03, 2.32, 23.46], [6.04, 1.17, 24.72], [6.09, 1.18, 27.51], [4.02, 2.31, 28.75], [2.02, 5.82, 6.54], [4.03, 4.66, 7.81], [4.03, 4.65, 10.6], [2.01, 5.81, 11.87], [4.03, 4.65, 15.0], [2.01, 5.81, 16.27], [2.01, 5.81, 19.06], [4.03, 4.65, 20.33], [2.01, 5.81, 23.46], [4.02, 4.65, 24.71], [4.02, 4.64, 27.5], [2.0, 5.81, 28.75], [3.99, 6.91, 53.94], [-0.03, 4.62, 53.07], [4.01, 4.67, 52.89], [6.07, 1.08, 52.9], [1.9, 1.1, 52.93], [-0.05, 2.48, 51.88], [3.99, 2.26, 52.13], [1.84, 5.66, 51.87], [-1.87, 5.72, 51.87], [-0.03, 2.29, 49.38], [3.99, 2.29, 49.54], [1.98, 5.77, 49.38], [-2.04, 5.78, 49.38], [4.0, 6.94, 48.48], [-0.03, 6.94, 48.48], [1.98, 3.45, 48.48], [6.01, 3.45, 48.48], [4.0, 6.94, 45.96], [-0.03, 6.94, 45.96], [1.98, 3.45, 45.96], [6.01, 3.45, 45.96], [4.0, 4.61, 45.01], [-0.03, 4.61, 45.01], [1.98, 1.12, 45.01], [6.01, 1.12, 45.01], [4.0, 4.61, 42.48], [-0.03, 4.61, 42.48], [1.98, 1.13, 42.48], [6.01, 1.13, 42.48], [4.0, 2.29, 41.53], [-0.03, 2.29, 41.53], [-2.04, 5.77, 41.53], [1.98, 5.77, 41.53], [4.0, 2.29, 39.01], [-0.03, 2.29, 39.01], [-2.04, 5.77, 39.01], [1.98, 5.77, 39.01], [-0.03, 6.94, 38.05], [4.0, 6.94, 38.05], [6.01, 3.45, 38.05], [1.98, 3.45, 38.05], [-0.02, 6.94, 35.5], [4.0, 6.96, 35.56], [6.02, 3.46, 35.56], [1.98, 3.45, 35.56], [-0.02, 4.59, 34.54], [4.0, 4.62, 34.66], [6.03, 1.15, 34.54], [1.97, 1.14, 34.55], [-0.02, 4.36, 32.03], [4.0, 4.64, 32.13], [6.25, 1.3, 32.04], [1.74, 1.29, 32.05], [4.0, 2.15, 31.74], [1.85, 5.89, 31.74], [-1.89, 5.88, 31.74]], "relaxed_positions_A": [[0.01, 2.33, 6.54], [2.02, 1.17, 7.81], [2.01, 1.16, 10.6], [0.0, 2.32, 11.87], [2.01, 1.16, 15.0], [0.0, 2.32, 16.27], [0.0, 2.32, 19.06], [2.01, 1.16, 20.33], [0.0, 2.32, 23.46], [2.01, 1.16, 24.73], [1.95, 1.19, 27.51], [-0.01, 2.32, 28.87], [-2.01, 5.82, 6.54], [0.01, 4.66, 7.81], [0.0, 4.65, 10.6], [-2.01, 5.81, 11.87], [0.0, 4.65, 15.0], [-2.01, 5.81, 16.27], [-2.01, 5.81, 19.06], [0.0, 4.65, 20.33], [-2.01, 5.81, 23.46], [-0.0, 4.65, 24.73], [-0.01, 4.59, 27.51], [-2.01, 5.81, 28.74], [4.03, 2.33, 6.54], [6.04, 1.17, 7.81], [6.04, 1.16, 10.6], [4.03, 2.32, 11.87], [6.04, 1.16, 15.0], [4.03, 2.32, 16.27], [4.03, 2.32, 19.06], [6.04, 1.16, 20.33], [4.03, 2.32, 23.46], [6.04, 1.16, 24.73], [6.08, 1.19, 27.51], [4.02, 2.31, 28.74], [2.02, 5.82, 6.54], [4.03, 4.66, 7.81], [4.03, 4.65, 10.6], [2.01, 5.81, 11.87], [4.03, 4.65, 15.0], [2.01, 5.81, 16.27], [2.01, 5.81, 19.06], [4.03, 4.65, 20.33], [2.01, 5.81, 23.46], [4.02, 4.65, 24.71], [4.02, 4.64, 27.5], [2.0, 5.81, 28.73], [4.0, 6.92, 53.92], [-0.02, 4.63, 53.05], [4.02, 4.67, 52.87], [6.08, 1.09, 52.88], [1.91, 1.1, 52.91], [-0.04, 2.48, 51.86], [4.0, 2.27, 52.11], [1.85, 5.67, 51.85], [-1.86, 5.72, 51.85], [-0.02, 2.3, 49.36], [4.0, 2.29, 49.52], [1.99, 5.78, 49.36], [-2.03, 5.78, 49.36], [4.01, 6.94, 48.46], [-0.02, 6.94, 48.46], [2.0, 3.46, 48.46], [6.02, 3.46, 48.46], [4.01, 6.94, 45.94], [-0.02, 6.94, 45.94], [1.99, 3.46, 45.94], [6.02, 3.46, 45.94], [4.01, 4.62, 44.99], [-0.02, 4.62, 44.99], [2.0, 1.13, 44.99], [6.02, 1.13, 44.99], [4.01, 4.62, 42.46], [-0.02, 4.62, 42.46], [1.99, 1.13, 42.46], [6.02, 1.13, 42.46], [4.01, 2.3, 41.51], [-0.02, 2.3, 41.51], [-2.03, 5.78, 41.51], [2.0, 5.78, 41.51], [4.01, 2.3, 38.99], [-0.02, 2.3, 38.99], [-2.03, 5.78, 38.99], [1.99, 5.78, 38.99], [-0.02, 6.94, 38.03], [4.01, 6.94, 38.03], [6.02, 3.46, 38.03], [2.0, 3.46, 38.03], [-0.03, 6.95, 35.47], [4.0, 6.96, 35.53], [6.03, 3.46, 35.53], [1.98, 3.46, 35.53], [-0.02, 4.59, 34.53], [4.01, 4.62, 34.64], [6.04, 1.15, 34.53], [1.96, 1.15, 34.53], [-0.02, 4.35, 32.0], [4.01, 4.63, 32.09], [6.26, 1.29, 32.0], [1.72, 1.3, 32.0], [3.99, 2.13, 31.79], [1.85, 5.87, 31.79], [-1.89, 5.89, 31.79]], "largest_force_eV_per_A": 0.014}, "notes_on_the_results": {"warnings": ["The slab of CdS carries a field, by which its levels are put 0.33 eV lower at the interface than in its middle. The values are less sure for that.", "CdS's bare levels, and so the dipole, are those of its partly filled plane, and may be far from a real surface's. So may the line-up, where the crystals hardly bond.", "In r²SCAN's narrower gaps the two crystals' bands overlap, so charge that passes between them may make the offsets too small."]}, "run_times": ["structure search with the learned potential PET-MAD and D3 (104 atoms): 181 s on 16 vCPUs (Intel Xeon).", "r²SCAN+rVV10 potentials and edges of a bulk crystal in our DFT code, 2 runs (2 to 8 atoms): 8 to 13 s each on 16 vCPUs (Intel Xeon).", "HSE06 band edges of a bulk crystal in our DFT code, 2 runs (2 to 8 atoms): 7 to 14 s each on 16 vCPUs (Intel Xeon).", "r²SCAN+rVV10 relaxation of a slab in our DFT code, 5 runs (48 to 104 atoms): 26 to 253 s each on 16 vCPUs (AMD EPYC).", "r²SCAN+rVV10 single point of a slab in our DFT code, 5 runs (48 to 104 atoms): 63 to 364 s each on 16 vCPUs (AMD EPYC)."]}